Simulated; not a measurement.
{"series": "Ordered monolayers: R–C≡CH → RCC* + ½ H₂; bare Ru(0001); 5.29 molecules per nm²", "what_changes": "the tail", "about": "These values are gathered from the members' own records, and the series may have further members that aren't given here. A pair of members is compared in the methods that have both. The methods disagree on it if two put it in opposite orders, each by more than any stated margin, and it's otherwise too close to tell if one is within that margin. Signs are counted likewise. A percentage is null where the mean size is within the margin. Agreement between methods doesn't show that they're right.", "quantities": [{"quantity": "the energy of the equation, per molecule, in eV", "methods_and_checks": ["Plane-wave PAW DFT in VASP 6.6.1, at 0 K with no vibrations. rev-vdW-DF2 relaxed the structures, and r²SCAN+rVV10, optB88-vdW and BEEF-vdW are single points on those. These calculations missed our marks against measured monolayers, as their changes of work function are off by 69 to 87%, mostly too negative, and their energies are unchecked. A second, harder search of 55 random layers found a packing over 0.1 eV lower for 3 of them, by up to 0.3 eV (16%). It moved their changes of work function, which depend strongly on the packing, by about 0.14 eV (12%) on average, and by up to 1.6 eV."], "members": [{"member": "R = butyl", "rev-vdW-DF2": -2.73, "r²SCAN+rVV10": -2.91, "optB88-vdW": -2.63, "BEEF-vdW": -2.14}, {"member": "R = dodecyl", "rev-vdW-DF2": -3.37, "r²SCAN+rVV10": -3.54, "optB88-vdW": -3.54, "BEEF-vdW": -2.77}, {"member": "R = octadecyl", "rev-vdW-DF2": -3.87, "r²SCAN+rVV10": -4.02, "optB88-vdW": -4.24, "BEEF-vdW": -3.26}], "agreement": {"margin": 0.1, "all methods": {"on_each_member's_sign": {"agree": 3, "disagree": 0}, "on_each_pair's_order": {"agree": 3, "disagree": 0}}, "r²SCAN+rVV10 against rev-vdW-DF2": {"on_each_member's_sign": {"agree": 3, "disagree": 0}, "on_each_pair's_order": {"agree": 3, "disagree": 0}, "mean_difference": -0.167, "mean_absolute_difference_as_percent_of_the_mean_size": 5.0, "mean_absolute_difference_in_changes_between_members_as_percent_of_their_mean_size": 2.6}, "optB88-vdW against rev-vdW-DF2": {"on_each_member's_sign": {"agree": 3, "disagree": 0}, "on_each_pair's_order": {"agree": 3, "disagree": 0}, "mean_difference": -0.147, "mean_absolute_difference_as_percent_of_the_mean_size": 6.4, "mean_absolute_difference_in_changes_between_members_as_percent_of_their_mean_size": 41.2}, "BEEF-vdW against rev-vdW-DF2": {"on_each_member's_sign": {"agree": 3, "disagree": 0}, "on_each_pair's_order": {"agree": 3, "disagree": 0}, "mean_difference": 0.6, "mean_absolute_difference_as_percent_of_the_mean_size": 18.1, "mean_absolute_difference_in_changes_between_members_as_percent_of_their_mean_size": 1.8}}}, {"quantity": "the change of work function, in eV", "methods_and_checks": ["Plane-wave PAW DFT in VASP 6.6.1, at 0 K with no vibrations. rev-vdW-DF2 relaxed the structures, and r²SCAN+rVV10, optB88-vdW and BEEF-vdW are single points on those. These calculations missed our marks against measured monolayers, as their changes of work function are off by 69 to 87%, mostly too negative, and their energies are unchecked. A second, harder search of 55 random layers found a packing over 0.1 eV lower for 3 of them, by up to 0.3 eV (16%). It moved their changes of work function, which depend strongly on the packing, by about 0.14 eV (12%) on average, and by up to 1.6 eV."], "members": [{"member": "R = butyl", "rev-vdW-DF2": -1.54, "r²SCAN+rVV10": -1.53, "optB88-vdW": -1.5, "BEEF-vdW": -1.35}, {"member": "R = dodecyl", "rev-vdW-DF2": -1.54, "r²SCAN+rVV10": -1.52, "optB88-vdW": -1.48, "BEEF-vdW": -1.35}, {"member": "R = octadecyl", "rev-vdW-DF2": -1.53, "r²SCAN+rVV10": -1.51, "optB88-vdW": -1.45, "BEEF-vdW": -1.35}], "agreement": {"margin": 0.3, "all methods": {"on_each_member's_sign": {"agree": 3, "disagree": 0}, "on_each_pair's_order": {"agree": 0, "disagree": 0, "too_close_to_tell": 3}}, "r²SCAN+rVV10 against rev-vdW-DF2": {"on_each_member's_sign": {"agree": 3, "disagree": 0}, "on_each_pair's_order": {"agree": 0, "disagree": 0, "too_close_to_tell": 3}, "mean_difference": 0.0167, "mean_absolute_difference_as_percent_of_the_mean_size": 1.1, "mean_absolute_difference_in_changes_between_members_as_percent_of_their_mean_size": null}, "optB88-vdW against rev-vdW-DF2": {"on_each_member's_sign": {"agree": 3, "disagree": 0}, "on_each_pair's_order": {"agree": 0, "disagree": 0, "too_close_to_tell": 3}, "mean_difference": 0.06, "mean_absolute_difference_as_percent_of_the_mean_size": 3.9, "mean_absolute_difference_in_changes_between_members_as_percent_of_their_mean_size": null}, "BEEF-vdW against rev-vdW-DF2": {"on_each_member's_sign": {"agree": 3, "disagree": 0}, "on_each_pair's_order": {"agree": 0, "disagree": 0, "too_close_to_tell": 3}, "mean_difference": 0.187, "mean_absolute_difference_as_percent_of_the_mean_size": 12.1, "mean_absolute_difference_in_changes_between_members_as_percent_of_their_mean_size": null}}}]}